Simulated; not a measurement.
{"formula": "SrRh2InGe", "space_group": "P4/nmm", "property": "orbital make-up of the electronic states", "method": {"name": "r²SCAN, with Löwdin's projections of the states", "program": "our DFT code", "known_error": "In our tests on 61 crystals, our DFT code and VASP agreed within 0.05 eV on a centre and 1 point on a share nine times in ten, but another choice of orbitals often changes a share by 10 to 60% of itself, and typically moves a centre by 0.1 eV, or by 0.3 for an early metal's d and 0.7 for a metal's p."}, "notes": ["Our DFT code projects the states on free atoms' orbitals, made orthogonal by Löwdin's method, and our own script averages over energy, so counts and shares are approximate.", "A shell's centre is the mean energy of the middle 80% of its filled states, over all its element's atoms, and its marks are the means around their 10% and 90% points. Its count includes its share of the bonds, so a formally empty shell has one too.", "Energies are from the Fermi level, and states are counted down to −12 eV, or −17 for In 5s, In 5p, Ge 4s and Ge 4p. A shell may have gaps between its marks, so its centre is a mean and needn't be a level. Weight in a distant band can pull a mark far out, and the centre too.", "Densities of states are of both spins, and are converged to about 5%, except beside narrow peaks and in dips. Those at the Fermi level are averaged over about 0.1 eV, so beside a steep edge they take in its tail.", "The rest of the states lies in shells that aren't named, such as most elements' outer s, or in no orbital, as between the atoms. Most metals' empty p shells aren't projected on, so their neighbours' counts and shares take in part of that weight.", "The empty d shell of Sr is projected on for the shares, and not for the counts.", "The d shell of Sr is wide enough to take in part of the neighbours' states, so its weight at the Fermi level can be too high.", "These states are calculated without spin–orbit coupling, which would split In 5p."], "values": {"filled_shells": {"Rh 4d": {"electrons_per_atom": 8.6, "centre_eV": -2.47, "lower_mark_eV": -4.3, "upper_mark_eV": -1.3}, "In 5s": {"electrons_per_atom": 1.2, "centre_eV": -6.03, "lower_mark_eV": -8.4, "upper_mark_eV": -2.0}, "In 5p": {"electrons_per_atom": 2.1, "centre_eV": -3.21, "lower_mark_eV": -6.9, "upper_mark_eV": -0.7}, "Ge 4s": {"electrons_per_atom": 1.5, "centre_eV": -9.31, "lower_mark_eV": -10.0, "upper_mark_eV": -5.4}, "Ge 4p": {"electrons_per_atom": 2.9, "centre_eV": -3.53, "lower_mark_eV": -4.9, "upper_mark_eV": -1.0}}, "states_at_the_fermi_level_per_eV_per_atom": 0.4, "mean_states_per_eV_per_atom_in_ranges_from_the_fermi_level": {"−1.5 to 0 eV": 0.48, "−0.3 to 0 eV": 0.35, "0 to 0.3 eV": 0.48, "0 to 1.5 eV": 0.54}, "shares_at_the_fermi_level_percent": {"Rh 4d": 39, "In 5p": 21, "Ge 4p": 13, "Sr 4d": 12, "In 5s": 4, "Ge 4s": 2, "the rest": 8}, "states_at_the_fermi_level_per_eV_per_atom_of_its_element": {"Sr 4d": 0.25, "Rh 4d": 0.39, "In 5s": 0.073, "In 5p": 0.41, "Ge 4s": 0.045, "Ge 4p": 0.26}}, "structure": {"origin_choice": 2, "cell": {"a": 4.319, "c": 10.779}, "sites": [["Sr", "2c", 0.25, 0.25, 0.2376], ["Rh", "2a", 0.75, 0.25, 0], ["Rh", "2c", 0.25, 0.25, 0.656], ["In", "2b", 0.75, 0.25, 0.5], ["Ge", "2c", 0.25, 0.25, 0.885]], "relaxed_in": "r²SCAN", "starting_structure": "a guess, made by putting other elements into another crystal's structure, and relaxing or resizing it with learned potentials"}, "ground_state": {"method": "r²SCAN", "program": "our DFT code", "energy_above_hull_meV_per_atom": 0, "magnetic_order": "none"}, "notes_on_the_results": {"notes": ["Within 1.5 eV of the Fermi level the density of states, per eV and atom and averaged over about 0.1 eV, is highest (1.10) at the lower end of that range. Within 1.5 eV of the Fermi level it is lowest (0.32) at −0.40 eV."]}, "run_times": {"this_property": ["Our DFT code, r²SCAN single point with density of states, 2 runs (10 atoms, 256 k-points, 1,350-point k-mesh for the density of states): 19 to 20 s each on 16 vCPUs (AMD EPYC).", "Of these, the runs added for the analysis of the shells (methods run: r²SCAN) used 5.1 vCPU-minutes.", "Of these, the runs added for the analysis of the Fermi level (methods run: r²SCAN) used 5.3 vCPU-minutes.", "A calculation may also rest on runs that weren't added for it."]}}